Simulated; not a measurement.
{"material": "Ibam Ba₂ZnSb₂(010) on P4₃2₁2 ZnP₂(001)", "family": "junctions of semiconductors and insulators", "design": {"substrate": "ZnP2", "film": "Ba2ZnSb2", "fit": 1}, "method": "One abrupt interface between two stoichiometric slabs in vacuum, at 0 K, with the film strained to the substrate. Indices are on the axes of each space group's standard setting. Each crystal was relaxed beforehand in r²SCAN+rVV10 in VASP. The learned potential PET-MAD ranked its faces and endings, and with D3 chose the arrangement, and but for magnetic metals and some other magnets set the film's thinning and inner displacements and each slab's far face, which DFT holds as they are. r²SCAN+rVV10 in our DFT code (PAW, 480 eV, dipole correction) relaxed up to 6 Å on each side of the interface, and the same atoms of each slab alone, for up to three pairs of endings. The values are those of the pair with the highest work of separation less the cost of its two cuts, which is the potential's less what the bare slabs gain in DFT. Band edges are those of the unstrained bulk crystals in HSE06, plus any spin–orbit shift from r²SCAN in VASP, lined up by the atoms' potentials in each slab's middle, and followed to the interface along any field there.", "check_against_measurements": {"summary": "The valence offsets were compared with published measurements on 103 pairs, whatever face was measured, and the conduction offsets on 40, many of them derived from measured gaps. They were 0.91 and 0.93 eV off (root mean square). Half of the valence offsets were within 0.38 eV, but 19 missed by over 1 eV, and the worst by 3.9 eV. Sorted afterwards, those with a face that is said to be made neutral by a partly filled plane, or with a warning of a field, did no better than predicting no change, and those with a gap of over 6 eV were about 1.2 eV off. The work and the dipole are unchecked. About a fifth of the library was added after this comparison: most of its magnets, ordered alloys and semimetals, every crystal of over 24 atoms, and those with Pr, Nd or a noble gas.", "properties": {"valence offset": {"bar": "missed, with a mean error in a change of 0.92 eV, against a bar of 0.35 and 1.76 for predicting no change", "least_change_taken_as_resolved": "0.95 eV"}, "conduction offset": {"bar": "missed, with a mean error in a change of 0.70 eV, against a bar of 0.35 and 1.42 for predicting no change", "least_change_taken_as_resolved": "0.95 eV"}}}, "known_limit": "Our DFT code often warns that a k-mesh, which is shifted off Γ, lacks the crystal's symmetry. For 107 bulk crystals with that warning, the HSE06 gaps were within 0.1 eV of VASP's. Its effect on the slabs is untested.", "warnings": ["Nothing tests how far the two crystals would react in time, or whether this interface could be grown. Other faces, endings or oxygen contents can give very different values."], "substrate": {"formula": "ZnP2", "space_group": "P4_32_12", "lattice_lengths_A": [5.037, 5.037, 18.366], "face": "(001)", "cells_in_the_ending": 1, "outer_planes_before_relaxing": "ZnP, P₂ at 1.4 Å, ZnP at 2.7 Å", "on_the_relaxed_bare_face": "each element's outermost atom lies at a depth of 0.0 Å for P and 0.4 Å for Zn", "hse06_gap_eV": 2.12, "r2scan_rvv10_gap_without_spin_orbit_coupling_eV": 1.59, "spin_orbit_coupling_included": true, "bare_ionisation_energy_eV": 5.4, "bare_electron_affinity_eV": 3.27}, "film": {"formula": "Ba2ZnSb2", "space_group": "Ibam", "lattice_lengths_A": [7.205, 14.174, 6.968], "face": "(010)", "cells_in_the_ending": 1, "outer_planes_before_relaxing": "Ba₂, Sb₂ at 0.4 Å, Zn₂ at 1.9 Å", "on_the_relaxed_bare_face": "each element's outermost atom lies at a depth of 0.0 Å for Ba, 0.3 Å for Sb and 1.9 Å for Zn", "note": "The lattice lengths are the unstrained crystal's, and the bare levels the strained film's.", "hse06_gap_eV": 0.62, "r2scan_rvv10_gap_without_spin_orbit_coupling_eV": 0.56, "spin_orbit_coupling_included": true, "bare_ionisation_energy_eV": 3.03, "bare_electron_affinity_eV": 2.42}, "fit": "1 cell of Ba₂ZnSb₂(010) on 2 of ZnP₂(001), with [001] along [110], in 50.7 Å² and 88 atoms; the film is strained by +2.2% and −1.1% in the plane and +0.1% along its normal", "values": {"valence_offset_eV": 0.58, "conduction_offset_eV": -0.92, "work_of_separation_J_per_m2": 0.93, "shortest_distance_across_A": 2.75, "interface_dipole_eV": -1.78, "alignment": "straddling (type I), with the lower conduction edge in Ba₂ZnSb₂ and the higher valence edge in Ba₂ZnSb₂"}, "standard_errors": {}, "definitions": {"valence_offset_eV": "The film's valence edge less the substrate's.", "conduction_offset_eV": "The film's conduction edge less the substrate's.", "work_of_separation_J_per_m2": "The energy to part the interface into two relaxed slabs, with the film still strained.", "shortest_distance_across_A": "The shortest distance between an atom of the substrate and one of the film.", "interface_dipole_eV": "How far joining raises the film's levels against the substrate's, from where a common vacuum level puts them."}, "search": ["the learned potential PET-MAD, with D3's dispersion, relaxed 32 placings, and has a work of separation of 1.00 J/m² for this one", "ZnP₂ ends, before relaxing and in one cell of its face, in ZnP, P₂ at 1.4 Å, ZnP at 2.7 Å", "Ba₂ZnSb₂ ends, before relaxing and in one cell of its face, in Ba₂, Sb₂ at 0.4 Å, Zn₂ at 1.9 Å"], "other_endings": [], "bonding": "shortest distance across 2.75 Å (Sb–Zn, the film's atom first); contacts within 1.17 times their covalent radii and 0.7 Å of both atoms' shortest: Sb–Zn 3.9 per nm² at 2.75–2.76 Å, Ba–P 3.9 per nm² at 3.05–3.07 Å", "structure": {"cell_A": [[5.037, 5.037, 0.0], [-5.037, 5.037, 0.0], [0.0, 0.0, 57.6]], "symbols": "Zn P P P P Zn Zn P P P P Zn Zn P P P P Zn Zn P P P P Zn Zn P P P P Zn Zn P P P P Zn Zn P P P P Zn Zn P P P P Zn Ba Ba Sb Sb Zn Zn Sb Sb Ba Ba Ba Ba Sb Sb Zn Zn Sb Sb Ba Ba Ba Ba Sb Sb Zn Zn Sb Sb Ba Ba Ba Ba Sb Sb Zn Zn Sb Sb Ba Ba", "substrate_atoms": 48, "positions_from_the_learned_potential_A": [[2.03, 4.4, 7.25], [-1.41, 6.05, 6.84], [-2.4, 7.43, 8.19], [0.03, 0.04, 8.24], [0.97, 1.59, 9.44], [-0.7, 8.3, 9.58], [-3.29, 5.72, 11.44], [3.43, 4.04, 11.59], [-0.04, 9.98, 12.78], [-2.48, 7.46, 12.82], [-0.91, 6.56, 14.01], [0.77, 3.2, 14.17], [-1.84, 5.81, 16.03], [1.52, 4.12, 16.18], [2.42, 2.56, 17.38], [4.94, 5.0, 17.41], [-0.99, 8.46, 18.6], [0.69, 1.73, 18.75], [3.25, 4.33, 20.59], [-3.45, 5.96, 20.72], [-0.0, 0.07, 21.92], [2.45, 2.57, 21.95], [0.92, 3.47, 23.12], [-0.84, 6.95, 23.43], [-3.0, 4.4, 7.25], [3.63, 6.05, 6.84], [2.63, 7.43, 8.19], [0.03, 5.07, 8.24], [0.97, 6.63, 9.44], [-0.7, 3.27, 9.58], [1.74, 5.72, 11.44], [-1.61, 4.04, 11.59], [-0.04, 4.94, 12.78], [2.56, 7.46, 12.82], [-0.91, 1.52, 14.01], [0.77, 8.24, 14.17], [3.2, 5.81, 16.03], [-3.52, 4.12, 16.18], [2.42, 7.6, 17.38], [-0.1, 5.0, 17.41], [-0.98, 3.42, 18.61], [0.69, 6.77, 18.77], [-1.76, 4.29, 20.64], [1.55, 5.99, 20.78], [-0.02, 5.12, 22.02], [2.46, 7.58, 22.03], [0.89, 8.55, 23.13], [-0.72, 1.78, 23.43], [-1.04, 7.14, 50.76], [-0.65, 1.72, 50.76], [-3.14, 4.21, 50.41], [1.45, 4.65, 50.41], [-0.85, 4.43, 48.84], [1.67, 6.95, 48.84], [-1.07, 2.14, 47.34], [-0.62, 6.73, 47.34], [1.91, 4.19, 46.92], [-3.6, 4.67, 46.92], [-1.08, 2.14, 43.75], [-0.61, 6.71, 43.75], [1.91, 4.2, 43.37], [-3.6, 4.65, 43.37], [4.19, 4.42, 41.81], [1.67, 1.91, 41.82], [-1.08, 7.16, 40.25], [-0.6, 1.69, 40.25], [-3.12, 4.19, 39.87], [1.44, 4.66, 39.87], [-1.08, 7.18, 36.66], [-0.61, 1.67, 36.66], [-3.12, 4.2, 36.28], [1.44, 4.65, 36.28], [-0.85, 4.42, 34.71], [1.67, 6.94, 34.73], [-1.08, 2.13, 33.16], [-0.6, 6.72, 33.16], [1.91, 4.19, 32.78], [-3.6, 4.66, 32.78], [-1.07, 2.15, 29.63], [-0.6, 6.72, 29.62], [1.94, 4.22, 29.19], [-3.58, 4.7, 29.22], [4.27, 4.45, 27.64], [1.69, 1.99, 27.64], [-1.05, 7.18, 26.14], [-0.6, 1.69, 26.14], [-2.92, 4.31, 25.84], [1.57, 4.87, 25.77]], "relaxed_positions_A": [[2.03, 4.4, 7.25], [-1.41, 6.05, 6.84], [-2.4, 7.43, 8.19], [0.03, 0.04, 8.24], [0.97, 1.59, 9.44], [-0.7, 8.3, 9.58], [-3.29, 5.72, 11.44], [3.43, 4.04, 11.59], [-0.04, 9.98, 12.78], [-2.48, 7.46, 12.82], [-0.91, 6.56, 14.01], [0.77, 3.2, 14.17], [-1.84, 5.81, 16.03], [1.52, 4.12, 16.18], [2.42, 2.56, 17.38], [4.94, 5.0, 17.41], [-1.0, 8.47, 18.61], [0.68, 1.74, 18.75], [3.23, 4.33, 20.61], [-3.47, 5.97, 20.74], [-0.02, 0.06, 21.95], [2.46, 2.54, 21.97], [0.95, 3.48, 23.16], [-0.81, 6.94, 23.43], [-3.0, 4.4, 7.25], [3.63, 6.05, 6.84], [2.63, 7.43, 8.19], [0.03, 5.07, 8.24], [0.97, 6.63, 9.44], [-0.7, 3.27, 9.58], [1.74, 5.72, 11.44], [-1.61, 4.04, 11.59], [-0.04, 4.94, 12.78], [2.56, 7.46, 12.82], [-0.91, 1.52, 14.01], [0.77, 8.24, 14.17], [3.2, 5.81, 16.03], [-3.52, 4.12, 16.18], [2.42, 7.6, 17.38], [-0.1, 5.0, 17.41], [-1.0, 3.43, 18.62], [0.68, 6.79, 18.76], [-1.77, 4.3, 20.65], [1.54, 6.0, 20.79], [-0.02, 5.11, 22.04], [2.47, 7.57, 22.05], [0.92, 8.56, 23.16], [-0.71, 1.79, 23.43], [-1.01, 7.18, 50.8], [-0.62, 1.75, 50.8], [-3.11, 4.25, 50.45], [1.49, 4.69, 50.45], [-0.81, 4.47, 48.89], [1.71, 6.99, 48.89], [-1.03, 2.17, 47.38], [-0.59, 6.76, 47.38], [1.95, 4.23, 46.96], [-3.56, 4.71, 46.96], [-1.04, 2.18, 43.8], [-0.57, 6.75, 43.8], [1.95, 4.24, 43.42], [-3.56, 4.68, 43.42], [4.23, 4.46, 41.85], [1.71, 1.95, 41.86], [-1.04, 7.2, 40.3], [-0.57, 1.73, 40.29], [-3.09, 4.23, 39.92], [1.48, 4.7, 39.92], [-1.04, 7.22, 36.71], [-0.57, 1.71, 36.71], [-3.09, 4.24, 36.33], [1.47, 4.68, 36.33], [-0.81, 4.46, 34.76], [1.71, 6.98, 34.77], [-1.04, 2.17, 33.21], [-0.57, 6.76, 33.2], [1.95, 4.23, 32.83], [-3.56, 4.7, 32.83], [-1.01, 2.2, 29.63], [-0.56, 6.79, 29.63], [1.98, 4.27, 29.25], [-3.53, 4.75, 29.27], [4.3, 4.51, 27.68], [1.75, 2.04, 27.67], [-1.01, 7.24, 26.17], [-0.55, 1.75, 26.17], [-2.9, 4.38, 25.84], [1.61, 4.91, 25.77]], "largest_force_eV_per_A": 0.024}, "run_times": ["structure search with the learned potential PET-MAD and D3 (88 atoms): 185 s on 16 vCPUs (AMD EPYC).", "r²SCAN+rVV10 potentials and edges of a bulk crystal in our DFT code, 2 runs (10 to 24 atoms): 7 to 10 s each on 16 vCPUs (AMD EPYC).", "HSE06 band edges of a bulk crystal in our DFT code (24 atoms): 18 s on 60 vCPUs (AMD EPYC).", "HSE06 band edges of a bulk crystal in our DFT code (10 atoms): 20 s on 16 vCPUs (AMD EPYC).", "r²SCAN+rVV10 relaxation of a slab in our DFT code, 3 runs (40 to 88 atoms): 39 to 129 s each on 16 vCPUs (AMD EPYC).", "r²SCAN+rVV10 single point of a slab in our DFT code, 3 runs (40 to 88 atoms): 24 to 147 s each on 16 vCPUs (AMD EPYC)."]}